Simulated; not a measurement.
{"title": "S dissolved in Ti₂AlC, between its sites and at its vacancies", "series": ["Light impurities in Ti₂AlC, at Al vacancies", "Light impurities in Ti₂AlC, at C vacancies", "Light impurities in Ti₂AlC, at Ti vacancies", "Light impurities in Ti₂AlC, between the sites", "S in conducting carbides, at vacancies", "S in conducting carbides, between the sites"], "method": "Plane-wave PAW DFT in VASP 6.6.1, in a neutral periodic cell of the ideal crystal, of fixed size, with no spin–orbit coupling. The supercells have no spin, though PBEsol tested the guest's main structures for a moment. The learned potentials PET-OMat-S 1.0 and PET-MAD-S 1.6 proposed structures and shaped the optimiser's steps, and give none of the values. r²SCAN relaxed them with quicker settings: a coarse 2×2×2 k-mesh, a smearing of 0.2 eV, a cutoff of 400 eV, and softer PAW datasets, some with fewer semicore shells. Those also gave the guest's force constants, by central differences with the host held still. Its final energies are single points at 500 eV, with the recommended or harder datasets, on a 5×5×4 mesh in the coarse mesh's density (Harris's energy), extrapolated from a smearing of 0.1 eV to none. For those each structure was given any symmetry that it had within 0.1 Å, and stretched to those datasets' lattice, which was relaxed at 800 eV. r²SCAN+rVV10, PBEsol and RPBE gave single points at those structures on the coarse mesh, stretched to each one's own lattice (for r²SCAN+rVV10 only to first order, by the pressure), and take r²SCAN's correction for the mesh and its force constants. Each relaxed its own gases and elements.", "search": "Each potential relaxed the guest from starts all over the crystal and within 2.8 Å of each vacancy, and shook the lowest forms. Forms with a neighbour of another element in the vacancy, and the guest at that neighbour's site, were also sought. r²SCAN screened the unlike low ones by single points, and relaxed the likeliest. A lower form can be missed, and the guest meets no other defect or guest. Twenty random cases were searched again, harder and from another seed but with the same potentials. They gave no lower interstitial, and one trap that was 0.04 eV lower. ", "definitions": "A solution energy is that of putting one guest atom in the crystal, in the lowest form found, and is positive where that costs energy. It's static unless it has the zero-point energies, of the guest and the gas alone. At a vacancy the guest may take the empty site or lie beside it, and the removed atom joins its own pure element (face-centred cubic Al; diamond; hexagonal close-packed Ti), so those energies are lower in a crystal that is poor in that element, and the sites are not for one equilibrium. A binding energy is that gained when an interstitial guest meets a vacancy that is already there. A solubility is the guests per host atom in equilibrium with 1 bar of each named gas, for an ideal gas and guests that don't meet. Above about −2 it only says how far the guest's activity must fall for the solution to be dilute, and any compound that the guest forms with the host would cap it. Values at a temperature count the guest's own harmonic vibrations and its equivalent places, but not the host's vibrations, expansion, melting or changes of phase, which can be worth a decade or two. A relaxation volume is the defect's swelling of the crystal at a fixed shape: the rise in the cell's pressure times its volume, over the bulk modulus for an even scaling of the perfect crystal. A free crystal's can differ much where the crystal is anisotropic or its atoms shift under pressure, and a small one even in sign. The strain energy is roughly what the even swelling would release, and hasn't been taken off.", "known_errors": "We found no sound measurement for this sort of guest and host, so these values are unchecked. In tests, a still finer mesh moved solution and binding energies by up to 0.07 eV (6%) in eight cases, harder datasets at 600 eV by up to 0.04 eV (1%) in six, and a self-consistent density moved five solution energies by up to 0.03 eV (1%). Seventeen metals' vacancies were within 3% of a second program's. The fine mesh's own correction can be 0.6 eV (20 to 60%), so the other methods, which borrow it, aren't wholly independent. The cell's size wasn't tested. Relaxation volumes come from the coarse mesh, and were up to 12% off for five interstitials, and probably about 20% for copper's vacancy, though one doubtful test gave 50%.", "host": {"name": "Ti₂AlC", "structure": "layered MAX phase", "space_group": "P6_3/mmc (194)", "r²SCAN lattice constants, Å": [3.057, 3.057, 13.713], "r²SCAN bulk modulus, under a uniform stretch with no relaxation, GPa": 170, "supercell": "128 sites, about 12 Å or more from their images", "formation energy, eV per atom": {"r²SCAN": -0.82, "r²SCAN+rVV10": -0.82, "PBEsol": -0.76, "RPBE": -0.73}, "r²SCAN mean Bader charges, e": {"Ti": 1.42, "Al": -0.82, "C": -2.02}}, "forms": {"as an interstitial": {"solution energy, eV": {"from S₂ gas": {"static": {"r²SCAN": -0.64, "r²SCAN+rVV10": -0.82, "PBEsol": -0.88, "RPBE": -0.24}, "with zero-point energies": {"r²SCAN": -0.6, "r²SCAN+rVV10": -0.78, "PBEsol": -0.84, "RPBE": -0.19}}, "from H₂S, leaving H₂": {"static": {"r²SCAN": 0.18, "r²SCAN+rVV10": -0.01, "PBEsol": 0.09, "RPBE": 0.54}, "with zero-point energies": {"r²SCAN": 0.11, "r²SCAN+rVV10": -0.08, "PBEsol": 0.02, "RPBE": 0.47}}}, "agreement": "r²SCAN, r²SCAN+rVV10, PBEsol and RPBE put the static solution energy from S₂ gas from -0.88 to -0.24 eV, a spread of 100% of r²SCAN's value.", "log₁₀ of the solubility in this form": {"under S₂": {"100 °C": {"r²SCAN": 2.5, "r²SCAN+rVV10": 5.0, "PBEsol": 5.8, "RPBE": -2.9}, "400 °C": {"r²SCAN": -1.1, "r²SCAN+rVV10": 0.3, "PBEsol": 0.7, "RPBE": -4.1}, "800 °C": {"r²SCAN": -2.7, "r²SCAN+rVV10": -1.8, "PBEsol": -1.6, "RPBE": -4.6}}, "under H₂S and H₂": {"100 °C": {"r²SCAN": -5.4, "r²SCAN+rVV10": -2.8, "PBEsol": -4.2, "RPBE": -10.2}, "400 °C": {"r²SCAN": -4.4, "r²SCAN+rVV10": -3.0, "PBEsol": -3.8, "RPBE": -7.1}, "800 °C": {"r²SCAN": -3.9, "r²SCAN+rVV10": -3.0, "PBEsol": -3.5, "RPBE": -5.6}}}, "r²SCAN's lowest form": {"form": "The guest lies 1.76 Å from the nearest site, which is one of Al.", "guest's nearest atoms' distances, Å": {"Ti": [2.26, 2.26], "Al": [2.32, 2.32, 2.32]}, "guest's Bader charge, e": -1.9, "guest's Bader volume, Å³": 22.4, "quanta of the guest's vibrations, meV": [36, 36, 52], "relaxation volume, Å³": 9.6, "strain energy of the fixed cell, eV": 0.03, "atoms around the guest (x y z from it, Å)": "Ti 0.00 0.00 2.26; Ti 0.00 0.00 -2.26; Al -2.01 -1.16 0.00; Al 2.01 -1.16 0.00; Al 0.00 2.32 0.00; Al 0.00 -3.56 0.00; Al -3.09 1.78 0.00; Al 3.09 1.78 0.00"}}, "at the Al vacancy": {"lone vacancy's formation energy, eV": {"r²SCAN": 3.06, "r²SCAN+rVV10": 3.17, "PBEsol": 3.02, "RPBE": 2.76}, "solution energy, with the making of the vacancy, eV": {"from S₂ gas": {"static": {"r²SCAN": -1.33, "r²SCAN+rVV10": -1.54, "PBEsol": -1.66, "RPBE": -0.96}, "with zero-point energies": {"r²SCAN": -1.33, "r²SCAN+rVV10": -1.54, "PBEsol": -1.66, "RPBE": -0.95}}, "from H₂S, leaving H₂": {"static": {"r²SCAN": -0.51, "r²SCAN+rVV10": -0.72, "PBEsol": -0.69, "RPBE": -0.19}, "with zero-point energies": {"r²SCAN": -0.62, "r²SCAN+rVV10": -0.84, "PBEsol": -0.8, "RPBE": -0.29}}}, "binding energy, eV": {"static": {"r²SCAN": 3.75, "r²SCAN+rVV10": 3.88, "PBEsol": 3.8, "RPBE": 3.48}, "with zero-point energies": {"r²SCAN": 3.79, "r²SCAN+rVV10": 3.92, "PBEsol": 3.84, "RPBE": 3.52}}, "agreement": "r²SCAN, r²SCAN+rVV10, PBEsol and RPBE put the static binding energy from 3.48 to 3.88 eV, a spread of 11% of r²SCAN's value.", "log₁₀ of the vacancies per host atom that would trap half of the guests": {"100 °C": {"r²SCAN": -52.5, "r²SCAN+rVV10": -54.3, "PBEsol": -53.2, "RPBE": -48.8}, "400 °C": {"r²SCAN": -29.8, "r²SCAN+rVV10": -30.8, "PBEsol": -30.2, "RPBE": -27.8}, "800 °C": {"r²SCAN": -19.3, "r²SCAN+rVV10": -20.0, "PBEsol": -19.6, "RPBE": -18.1}}, "in r²SCAN": {"form": "The guest is on a site of Al, 0.0 Å from its centre.", "guest's nearest atoms' distances, Å": {"Ti": [2.81, 2.81, 2.81, 2.81, 2.81, 2.81], "Al": [3.27, 3.27, 3.27, 3.27, 3.27, 3.27]}, "guest's Bader charge, e": -1.38, "guest's Bader volume, Å³": 24.9, "quanta of the guest's vibrations, meV": [16, 18, 18], "relaxation volume, Å³": -6.1, "strain energy of the fixed cell, eV": 0.01, "atoms around the guest (x y z from it, Å)": "Ti 0.00 1.78 2.18; Ti 1.54 -0.89 2.18; Ti -1.54 -0.89 2.18; Ti 0.00 1.78 -2.18; Ti 1.54 -0.89 -2.18; Ti -1.54 -0.89 -2.18; Al 1.56 -2.88 0.00; Al -1.71 2.79 0.00; Al -1.56 -2.88 0.00; Al -3.27 0.09 0.00; Al 1.71 2.79 0.00; Al 3.27 0.09 0.00"}}, "at the C vacancy": {"lone vacancy's formation energy, eV": {"r²SCAN": 3.38, "r²SCAN+rVV10": 3.4, "PBEsol": 3.17, "RPBE": 3.0}, "solution energy, with the making of the vacancy, eV": {"from S₂ gas": {"static": {"r²SCAN": -0.46, "r²SCAN+rVV10": -0.67, "PBEsol": -0.95, "RPBE": -0.17}, "with zero-point energies": {"r²SCAN": -0.4, "r²SCAN+rVV10": -0.61, "PBEsol": -0.89, "RPBE": -0.11}}, "from H₂S, leaving H₂": {"static": {"r²SCAN": 0.35, "r²SCAN+rVV10": 0.15, "PBEsol": 0.01, "RPBE": 0.6}, "with zero-point energies": {"r²SCAN": 0.3, "r²SCAN+rVV10": 0.1, "PBEsol": -0.04, "RPBE": 0.55}}}, "binding energy, eV": {"static": {"r²SCAN": 3.21, "r²SCAN+rVV10": 3.24, "PBEsol": 3.24, "RPBE": 2.93}, "with zero-point energies": {"r²SCAN": 3.19, "r²SCAN+rVV10": 3.22, "PBEsol": 3.22, "RPBE": 2.91}}, "agreement": "r²SCAN, r²SCAN+rVV10, PBEsol and RPBE put the static binding energy from 2.93 to 3.24 eV, a spread of 10% of r²SCAN's value.", "log₁₀ of the vacancies per host atom that would trap half of the guests": {"100 °C": {"r²SCAN": -43.5, "r²SCAN+rVV10": -44.0, "PBEsol": -44.0, "RPBE": -39.7}, "400 °C": {"r²SCAN": -24.2, "r²SCAN+rVV10": -24.5, "PBEsol": -24.5, "RPBE": -22.1}, "800 °C": {"r²SCAN": -15.3, "r²SCAN+rVV10": -15.5, "PBEsol": -15.5, "RPBE": -14.0}}, "in r²SCAN": {"form": "The guest is on a site of C, 0.0 Å from its centre.", "guest's nearest atoms' distances, Å": {"Ti": [2.27, 2.27, 2.27, 2.27, 2.27, 2.27]}, "guest's Bader charge, e": -1.57, "guest's Bader volume, Å³": 17.3, "quanta of the guest's vibrations, meV": [49, 58, 58], "relaxation volume, Å³": 6.5, "strain energy of the fixed cell, eV": 0.01, "atoms around the guest (x y z from it, Å)": "Ti 0.00 -1.91 -1.23; Ti -1.65 0.95 -1.23; Ti 1.65 0.95 -1.23; Ti -1.65 -0.95 1.23; Ti 1.65 -0.95 1.23; Ti 0.00 1.91 1.23; C 1.54 -2.66 0.00; C -1.54 2.66 0.00; C -1.54 -2.66 0.00; C -3.08 0.00 0.00; C 1.54 2.66 0.00; C 3.08 0.00 0.00"}}, "at the Ti vacancy": {"lone vacancy's formation energy, eV": {"r²SCAN": 4.54, "r²SCAN+rVV10": 4.66, "PBEsol": 4.5, "RPBE": 4.2}, "solution energy, with the making of the vacancy, eV": {"from S₂ gas": {"static": {"r²SCAN": 0.48, "r²SCAN+rVV10": 0.3, "PBEsol": 0.17, "RPBE": 0.77}, "with zero-point energies": {"r²SCAN": 0.49, "r²SCAN+rVV10": 0.31, "PBEsol": 0.18, "RPBE": 0.78}}, "from H₂S, leaving H₂": {"static": {"r²SCAN": 1.3, "r²SCAN+rVV10": 1.12, "PBEsol": 1.13, "RPBE": 1.55}, "with zero-point energies": {"r²SCAN": 1.19, "r²SCAN+rVV10": 1.01, "PBEsol": 1.03, "RPBE": 1.45}}}, "binding energy, eV": {"static": {"r²SCAN": 3.42, "r²SCAN+rVV10": 3.54, "PBEsol": 3.46, "RPBE": 3.19}, "with zero-point energies": {"r²SCAN": 3.45, "r²SCAN+rVV10": 3.57, "PBEsol": 3.49, "RPBE": 3.22}}, "agreement": "r²SCAN, r²SCAN+rVV10, PBEsol and RPBE put the static binding energy from 3.19 to 3.54 eV, a spread of 10% of r²SCAN's value.", "log₁₀ of the vacancies per host atom that would trap half of the guests": {"100 °C": {"r²SCAN": -47.8, "r²SCAN+rVV10": -49.3, "PBEsol": -48.3, "RPBE": -44.7}, "400 °C": {"r²SCAN": -27.1, "r²SCAN+rVV10": -28.0, "PBEsol": -27.4, "RPBE": -25.4}, "800 °C": {"r²SCAN": -17.6, "r²SCAN+rVV10": -18.1, "PBEsol": -17.7, "RPBE": -16.5}}, "the lone vacancy, in r²SCAN": "Its lowest form found isn't the plain one. Site with no atom of its own within 0.7 Å: Al (2.9 Å from the emptied site). An atom of Al (0.1 Å from the emptied site) stands on a site of Ti.", "in r²SCAN": {"form": "The guest is on a site of Al, 0.29 Å from its centre. An atom of Al (3.3 Å from the guest) stands on a site of Ti.", "guest's nearest atoms' distances, Å": {"Ti": [2.58, 2.58, 2.67, 3.01, 3.01], "Al": [3.2, 3.2, 3.29, 3.29, 3.3, 3.32, 3.32]}, "guest's Bader charge, e": -1.36, "guest's Bader volume, Å³": 24.8, "quanta of the guest's vibrations, meV": [18, 20, 25], "relaxation volume, Å³": -5.2, "strain energy of the fixed cell, eV": 0.01, "atoms around the guest (x y z from it, Å)": "Ti 0.08 1.72 -1.92; Ti -1.45 -0.93 -1.92; Ti 1.60 -0.92 -1.93; Ti 0.09 1.73 2.47; Ti -1.45 -0.94 2.47; Al -1.62 2.74 0.27; Al -3.19 0.04 0.27; Al -1.47 -2.93 0.27; Al 1.80 2.74 0.27; Al 1.74 -1.00 2.61; Al 1.66 -2.87 0.28; Al 3.31 0.00 0.28"}}}, "run_times": ["a perfect crystal, relaxed in r²SCAN in VASP, 5 runs (1 to 8 atoms): 50 to 968 s each on 32 vCPUs (AMD EPYC).", "a perfect crystal, relaxed in PBEsol in VASP, 4 runs (1 to 8 atoms): 27 to 442 s each on 32 vCPUs (AMD EPYC).", "a perfect crystal, relaxed in RPBE in VASP, 4 runs (1 to 8 atoms): 27 to 431 s each on 32 vCPUs (AMD EPYC, Intel Xeon).", "a perfect crystal, relaxed in r²SCAN+rVV10 in VASP, 4 runs (1 to 8 atoms): 52 to 837 s each on 32 vCPUs (AMD EPYC).", "a reference gas, relaxed in r²SCAN in VASP, with its vibrations, 3 runs (2 to 3 atoms): 197 to 384 s each on 16 vCPUs (AMD EPYC).", "a reference gas, relaxed in PBEsol in VASP, with its vibrations, 3 runs (2 to 3 atoms): 159 to 232 s each on 16 vCPUs (AMD EPYC).", "a reference gas, relaxed in RPBE in VASP, with its vibrations, 3 runs (2 to 3 atoms): 90 to 222 s each on 16 vCPUs (AMD EPYC, Intel Xeon).", "a reference gas, relaxed in r²SCAN+rVV10 in VASP, with its vibrations, 3 runs (2 to 3 atoms): 550 to 1,131 s each on 16 vCPUs (AMD EPYC, Intel Xeon).", "single points in r²SCAN and r²SCAN+rVV10 in VASP, with Bader charges by critic2, and r²SCAN's levels on the fine mesh, 14 runs (127 to 129 atoms): 1,957 to 7,120 s each on 32 vCPUs (AMD EPYC, Intel Xeon).", "a PBEsol single point in VASP, on the coarse mesh, 14 runs (127 to 129 atoms): 662 to 1,464 s each on 16 vCPUs (AMD EPYC, Intel Xeon).", "a RPBE single point in VASP, on the coarse mesh, 14 runs (127 to 129 atoms): 880 to 2,153 s each on 16 vCPUs (AMD EPYC, Intel Xeon).", "a search for forms and paths with the learned potential PET-OMat-S 1.0, which only proposes structures (129 atoms): 1,542 s on 8 vCPUs (AMD EPYC).", "a search for forms and paths with the learned potential PET-MAD-S 1.6, which only proposes structures (129 atoms): 1,986 s on 8 vCPUs (AMD EPYC).", "the choice of the next runs, with any further paths from the learned potential PET-OMat-S 1.0, 19 runs: 3 to 438 s each on 4 vCPUs (AMD EPYC, Intel Xeon).", "a r²SCAN single point in VASP, to screen a proposed structure, 65 runs (127 to 129 atoms): 575 to 2,042 s each on 16 vCPUs (AMD EPYC, Intel Xeon).", "a r²SCAN relaxation in VASP, with the guest's force constants, 11 runs (128 to 129 atoms): 1,619 to 5,332 s each on 32 vCPUs (AMD EPYC, Intel Xeon).", "a r²SCAN search for a saddle in VASP, with the guest's force constants and a descent to its ends, 14 runs (129 atoms): 1,099 to 10,890 s each on 32 vCPUs (AMD EPYC, Intel Xeon).", "a r²SCAN search for a saddle in VASP, from an elastic band, with the guest's force constants and a descent to its ends, 3 runs (129 atoms): 8,256 to 16,780 s each on 32 vCPUs (AMD EPYC, Intel Xeon).", "PBEsol single points in VASP, with and without spin, 5 runs (128 to 129 atoms): 1,613 to 2,649 s each on 16 vCPUs (AMD EPYC).", "a search for single sites' forms with the learned potential PET-MAD-S 1.6, which only proposes structures, 3 runs (127 atoms): 262 to 578 s each on 4 vCPUs (AMD EPYC).", "a search for single sites' forms with the learned potential PET-OMat-S 1.0, which only proposes structures, 6 runs (127 atoms): 17 to 530 s each on 4 vCPUs (AMD EPYC, Intel Xeon).", "a r²SCAN relaxation in VASP, 3 runs (127 atoms): 883 to 1,809 s each on 32 vCPUs (AMD EPYC).", "a search for the guest's forms at a vacancy with the learned potential PET-OMat-S 1.0, which only proposes structures, 6 runs (128 atoms): 203 to 391 s each on 8 vCPUs (AMD EPYC).", "a search for the guest's forms at a vacancy with the learned potential PET-MAD-S 1.6, which only proposes structures, 3 runs (128 atoms): 172 to 448 s each on 8 vCPUs (AMD EPYC, Intel Xeon)."]}